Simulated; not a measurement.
{"material": "amorphous Si₁₈Ge₁₇S₆₅", "family": "chalcogenide glasses", "design": {"Ge": 17, "As": 0, "Sb": 0, "Si": 18, "Ga": 0, "chalcogens": {"S": 100}}, "nominal_atomic_percent": {"Si": 18, "Ge": 17, "S": 65.0}, "method": "One small cell of this glass, which a learned potential quenched from the melt. r²SCAN-D3 in the DFT code relaxed the atoms without spin, in a cell whose volume the potential had set, and HSE06 was run on the result. A gap lies between a cell's highest filled and lowest empty levels at Γ. The gap without tail states leaves about four orbitals per hundred atoms out of each band. The formation energy is from the elements' crystals, with no correction. The quench is many orders of magnitude faster than any real melt's, and the glass has no hydrogen or pores, so a deposited film may be denser or lighter. This composition may crystallise or unmix when it is really melted. In tests r²SCAN-D3 lowered the potential's resting cells by 20 to 75 meV/atom, so the potential's structures are approximate.", "check_against_measurements": "None of these values has been checked against measurements.", "atoms_in_the_cell": {"Ge": 14, "S": 53, "Si": 15}, "shows_crystalline_order": false, "formation_energy_ev_per_atom": -0.487, "r2scan_gap_ev": 1.075, "r2scan_gap_without_tail_states_ev": 2.254, "hse06_gap_ev": 1.623, "hse06_gap_without_tail_states_ev": 2.916, "relaxation": {"converged": true, "steps": 22, "energy_change_ev": -1.65, "largest_force_left_ev_per_angstrom": 0.036}, "structure_from_the_learned_potential": {"cubic_cell_side_angstrom": 13.627, "positions_angstrom": {"Ge": [[6.68, 6.685, 9.753], [0.942, 6.568, 7.235], [2.24, 1.616, 8.478], [11.437, 11.245, 12.455], [11.003, 5.59, 11.237], [12.463, 8.081, 11.651], [7.795, 5.045, 2.84], [4.324, 5.691, 5.963], [7.333, 9.041, 11.957], [5.398, 1.99, 8.946], [1.972, 6.824, 3.67], [7.436, 0.333, 7.659], [0.331, 9.731, 0.366], [9.559, 2.651, 1.266]], "S": [[9.179, 12.765, 8.39], [10.195, 9.59, 7.432], [11.812, 10.191, 0.754], [5.995, 10.744, 10.958], [9.637, 6.132, 2.141], [0.094, 13.102, 4.974], [12.025, 13.4, 12.642], [2.307, 13.377, 1.88], [7.447, 2.478, 8.244], [0.284, 1.969, 7.472], [7.355, 0.489, 5.428], [4.627, 10.89, 1.029], [2.547, 6.138, 8.931], [5.597, 0.63, 1.669], [12.762, 9.828, 5.163], [3.864, 2.819, 7.564], [9.241, 1.27, 11.016], [7.699, 6.135, 4.79], [8.028, 2.883, 3.022], [4.615, 12.192, 4.403], [4.947, 4.035, 4.43], [2.009, 5.24, 5.503], [9.29, 4.666, 10.167], [11.1, 6.821, 5.429], [5.349, 7.528, 11.64], [12.363, 10.132, 10.762], [2.352, 13.094, 7.88], [1.81, 2.146, 10.611], [8.319, 8.234, 10.029], [3.226, 2.622, 0.111], [5.586, 13.394, 8.78], [7.196, 10.777, 6.408], [12.544, 6.57, 9.994], [12.573, 12.204, 7.866], [10.274, 12.258, 5.139], [6.048, 5.488, 1.491], [5.254, 8.421, 8.336], [11.587, 3.719, 12.289], [2.665, 5.286, 2.059], [4.33, 7.324, 4.071], [8.967, 0.425, 0.84], [4.041, 13.49, 12.254], [2.766, 9.457, 10.163], [9.435, 9.172, 3.968], [7.422, 11.658, 2.962], [1.479, 9.966, 2.283], [2.053, 8.617, 6.812], [5.22, 2.975, 10.938], [8.181, 3.645, 13.276], [0.575, 7.754, 13.02], [10.626, 7.249, 12.657], [1.532, 11.253, 12.881], [9.286, 11.652, 12.11]], "Si": [[3.767, 0.65, 0.6], [4.532, 5.474, 2.974], [10.868, 8.923, 5.518], [9.555, 3.241, 11.755], [3.587, 1.891, 11.761], [5.457, 12.261, 2.433], [3.106, 8.107, 8.53], [2.54, 11.393, 1.122], [6.692, 12.175, 4.896], [4.83, 9.155, 10.344], [9.891, 0.024, 12.631], [0.431, 13.513, 7.048], [9.22, 11.373, 6.792], [12.259, 11.81, 5.8], [9.468, 7.039, 4.055]]}}, "structure_relaxed_by_dft": {"cubic_cell_side_angstrom": 13.627, "positions_angstrom": {"Ge": [[6.39, 6.572, 9.514], [0.688, 7.097, 7.134], [2.293, 1.503, 8.233], [11.552, 11.12, 12.689], [10.867, 5.465, 11.79], [12.522, 7.884, 12.048], [7.582, 5.025, 2.917], [4.008, 5.795, 6.015], [7.466, 8.724, 11.797], [5.524, 2.12, 8.749], [1.791, 7.053, 3.703], [7.524, 0.316, 7.698], [0.587, 9.788, 0.57], [7.917, 1.971, 1.287]], "S": [[9.207, 12.657, 8.359], [10.228, 9.545, 7.346], [12.082, 10.282, 1.047], [6.365, 10.691, 10.861], [9.544, 5.865, 2.248], [0.192, 12.918, 4.786], [12.128, 13.279, 12.55], [2.528, 13.601, 1.678], [7.61, 2.532, 8.106], [0.331, 1.814, 7.255], [7.326, 0.484, 5.489], [4.86, 11.156, 0.771], [2.161, 6.619, 8.968], [5.667, 0.887, 1.698], [12.75, 9.662, 4.918], [3.912, 2.727, 7.332], [9.153, 1.104, 11.22], [7.628, 5.976, 4.922], [7.983, 2.831, 3.287], [4.692, 12.185, 4.23], [4.691, 4.128, 4.422], [1.674, 5.508, 5.575], [9.14, 4.607, 10.633], [11.066, 6.678, 5.492], [5.236, 7.582, 11.482], [12.381, 9.89, 11.029], [2.482, 12.976, 7.667], [1.86, 1.925, 10.4], [8.268, 7.801, 9.808], [3.304, 2.831, 13.437], [5.68, 13.518, 8.875], [7.273, 10.699, 6.168], [12.646, 6.155, 10.635], [12.747, 11.99, 7.703], [10.365, 12.218, 5.052], [5.946, 5.598, 1.552], [5.225, 8.468, 8.225], [11.162, 3.586, 13.013], [2.502, 5.559, 1.982], [4.187, 7.437, 4.111], [9.714, 0.704, 1.108], [4.331, 0.015, 12.1], [2.958, 9.914, 9.993], [9.421, 8.966, 3.881], [7.623, 11.945, 2.818], [1.85, 10.19, 2.368], [2.066, 9.038, 6.664], [5.217, 3.168, 10.677], [7.575, 3.388, 13.297], [0.685, 7.734, 13.38], [10.613, 7.299, 13.036], [1.661, 11.238, 12.865], [9.348, 11.512, 12.601]], "Si": [[3.927, 0.888, 0.348], [4.329, 5.606, 2.986], [10.875, 8.794, 5.424], [9.331, 3.06, 12.075], [3.672, 1.986, 11.497], [5.621, 12.364, 2.333], [3.011, 8.444, 8.414], [2.758, 11.571, 1.018], [6.766, 12.198, 4.788], [4.967, 9.321, 10.234], [10.016, 13.534, 12.742], [0.545, 13.341, 6.86], [9.279, 11.326, 6.677], [12.359, 11.628, 5.639], [9.416, 6.848, 4.126]]}}, "run_times": ["a learned potential's quench at 0.5 K/ps in LAMMPS, 4 melts to a run, 4 runs (400 atoms): 4,416 to 6,296 s each on 4 vCPUs (AMD EPYC, Intel Xeon).", "a learned potential's quench of 6 small cells in LAMMPS (80 atoms): 182 s on 4 vCPUs (AMD EPYC).", "r²SCAN-D3 relaxation, 6 runs (78 to 82 atoms): 107 to 211 s each on 16 vCPUs (AMD EPYC, Intel Xeon).", "r²SCAN-D3 single point, 6 runs (78 to 82 atoms): 7 to 20 s each on 16 vCPUs (AMD EPYC, Intel Xeon).", "HSE06 single point, 5 runs (78 to 82 atoms): 17 to 42 s each on 16 vCPUs (AMD EPYC, Intel Xeon).", "HSE06 single point (80 atoms): 193 s on 16 vCPUs (Intel Xeon)."]}